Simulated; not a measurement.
{"formula": "Tl(NO3)2", "space_group": "P1", "property": "band gap", "method": {"name": "HSE06, without phonons or spin–orbit coupling, but for the values that name the coupling", "program": "dft", "known_error": "In our tests on 150 semiconductors to which it gave 1 to 4 eV, HSE06 missed the measured gap by 0.3 eV on average, and was up to about 1 eV too narrow in ionic ones."}, "notes": ["The change that spin–orbit coupling makes to the gap is from HSE06 made self-consistent with it.", "Coordinates of k are in the reciprocal axes of the conventional cell."], "caution": "The crystal's structure or ground state is in some doubt; see the notes after the results.", "structure": {"cell": {"a": 5.044, "b": 7.698, "c": 7.822, "alpha": 82.26, "beta": 68.27, "gamma": 68.85}, "sites": [["Tl", "1a", 0, 0, 0], ["Tl", "1a", 0.5113, 0.4704, 0.4539], ["N", "1a", 0.4126, 0.6595, 0.8512], ["N", "1a", 0.3638, 0.2555, 0.1022], ["N", "1a", 1.0375, 0.1703, 0.6477], ["N", "1a", 0.8549, 0.8223, 0.3395], ["O", "1a", 0.2129, 0.1447, 0.7421], ["O", "1a", -0.0172, 0.9412, 0.318], ["O", "1a", 0.1863, 0.7429, 0.7988], ["O", "1a", 0.1394, 0.3939, 0.1358], ["O", "1a", 0.4405, 0.7412, 0.9713], ["O", "1a", 0.3791, 0.1022, 0.0553], ["O", "1a", 0.5936, 0.5084, 0.7886], ["O", "1a", 0.609, 0.2635, 0.1153], ["O", "1a", 0.8177, 1.116, 0.7134], ["O", "1a", 0.772, 0.8037, 0.2084], ["O", "1a", 0.8125, 0.7253, 0.4778], ["O", "1a", 1.0985, 0.2496, 0.4979]], "relaxed_in": "r²SCAN", "starting_structure": "a guess, made by putting other elements into another crystal's structure, and relaxing or resizing it with learned potentials"}, "values": {"band_gap_eV": 3.65, "gap_type": "indirect", "valence_top_at": "zone-boundary point k = (0.5, 0, 0.5)", "conduction_bottom_at": "zone-boundary point k = (0, 0, 0.5)", "least_direct_gap_eV": 3.95, "least_direct_gap_at": "zone-boundary point k = (0, 0, 0.5)", "band_gap_with_spin_orbit_eV": 3.66, "least_direct_gap_with_spin_orbit_eV": 3.96}, "ground_state": {"method": "r²SCAN", "program": "dft", "energy_above_hull_meV_per_atom": 0, "band_gap_eV": 2.62, "band_gap_with_spin_orbit_eV": 2.63, "magnetic_order": "none"}, "notes_on_the_results": {"notes": ["The remaining notes are on the crystal's structure and ground state.", "The crystal's relaxation moved far from the starting structure."]}, "run_times": {"this_property": ["HSE06 single point with band energies, 2 runs (18 atoms): 34 s (18 k-points, bands at 2 k-points) and 52 s (45 k-points, bands at 9 k-points) on 16 vCPUs (Intel Xeon).", "HSE06+SOC single point with band energies (18 atoms, 18 k-points, bands at 2 k-points): 3.5 min on 16 vCPUs (Intel Xeon).", "Together these used 79 vCPU-minutes."]}}